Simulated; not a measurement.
{"property": "nucleation of a metal on a surface: a small cluster, flat against heaped", "metal": "Pd", "atoms": 5, "substrate": "Cu(111)", "series": ["Pd clusters on Cu(111), by the number of atoms", "Clusters of 5 atoms on Cu(111), by the metal", "Clusters of 5 Pd atoms, by the substrate"], "slab": "The slab was cut from the bulk crystal, and its lowest 32 atoms are held. Its cell has 64 atoms.", "method": "Plane-wave PAW DFT, with a dipole correction, a 3×3 k-mesh and 0.15 eV of Gaussian smearing, from which the energies are extrapolated to none. r²SCAN+rVV10 (cutoff 450 eV) chose the structures. RPBE (420 eV) and PBEsol (420 eV) relaxed those again wherever they give a value, with no wider search. Each of these has its own lattice constant. In the DFT code each final energy had a search for lower electronic states with collinear spins, which doesn't try every magnetic order. There is no spin–orbit, zero-point or thermal term, and no vibrations were calculated. The free atom is in each method's lowest state, which needn't be the real atom's.", "search": "The learned potentials PET-MAD-S v1.6.0 and PET-OMat-S v1.0.0 (with D3) relaxed 200 random, grown and altered starts, and any that split or came within 4.3 Å of its periodic image was dropped. r²SCAN+rVV10 at 450 eV on a 2×2 k-mesh shifted off Γ began to relax 12 of their low structures, and went on with 4, of which 2 had the full settings. A potential also chose some of the relaxations' steps, but every structure here ends on DFT's own forces (at most 0.06 eV/Å, or 0.08 in the other relaxed methods).", "definitions": "A cluster is heaped if an atom sits on top of others, or stands over 1.2 Å above one and clearly further from the slab, so an upright one counts. Any other is called flat, and can be tilted, puckered or even three-dimensional. Either may be a saddle. One under which a bond of the slab has parted counts apart, as reacted. Reactions, alloying and defects weren't searched for. But for their difference, the energies are of the lower of flat and heaped, and a positive binding is a gain.", "known_errors": "This method missed our own marks against measurements. In r²SCAN+rVV10, dimers' binding on metals had a median error of 47% (0.09 eV; always guessing the measured median gives 34%), too strong in 6 of 14, with the right sign in 10 of 11 changes over 0.1 eV. Lone atoms' binding, nearly all on metals, had a median error of 26% (0.53 eV; always guessing the measured median gives 15%), too strong in 21 of 26, with the right sign in 48 of 62 changes over 0.1 eV. Whether the flat cluster of six is the lower gave the observed wetting in 50 of 59 pairs, and wrongly said 'wets' in 9 and 'does not wet' in 0, while guessing that metals alone are wetted gets 50. No nitride, silica or passivated face was among these. A search of twice the effort from another seed, on 25 random pairs of this sort, ended over 0.1 eV lower for 8 of 129 structures and as much higher for 1 (by at most 1.2 eV, or 11% of that one's binding against free atoms). It found 6 forms that the first hadn't, and missed 3. With a denser mesh (and a metal one layer thicker) or a wider sheet, the binding per atom of 12 clusters of four against free atoms moved by at most 0.09 eV (2%). Heaped less flat moved by at most 0.11 eV (10% of its mean size), but for one case whose new search missed the lowest heap, by 2.0 eV.", "doubts": ["Bulk Pd is magnetic in r²SCAN+rVV10 and RPBE, which the real metal isn't.", "Some of these results are doubtful; see the notes after them."], "energies_eV": {"heaped less flat, for the whole cluster (positive if flat is lower)": {"r²SCAN+rVV10": 1.11, "RPBE": 0.8, "PBEsol": 1.01}, "binding per atom, against lone adatoms": {"r²SCAN+rVV10": 0.44, "RPBE": 0.31, "PBEsol": 0.47}, "binding of the last atom, against a lone adatom": {"r²SCAN+rVV10": 0.69, "RPBE": 0.47, "PBEsol": 0.74}, "energy per atom over the bulk metal": {"r²SCAN+rVV10": 0.45, "RPBE": 0.27, "PBEsol": 0.5}, "binding per atom, against free atoms": {"r²SCAN+rVV10": 3.99, "RPBE": 2.82, "PBEsol": 3.95}, "binding against two clusters, of 3 and 2 atoms": {"r²SCAN+rVV10": 0.93, "RPBE": 0.62, "PBEsol": 0.99}}, "agreement_on_the_sign": {"heaped less flat, for the whole cluster (positive if flat is lower)": "all 3 methods agree", "binding per atom, against lone adatoms": "all 3 methods agree"}, "structures_in_r²SCAN+rVV10": {"surface_cell_ang": [[10.07, 0.0], [5.04, 8.72]], "flat": {"shape": "planar", "raised_atoms": 0, "distances_between_neighbours_ang": [2.69, 2.69, 2.7, 2.71, 2.71, 2.77, 2.77], "each_atom's_nearest_in_the_slab_ang": ["Cu 2.46, Cu 2.52, Cu 2.58", "Cu 2.46, Cu 2.53, Cu 2.58", "Cu 2.44, Cu 2.50, Cu 2.55", "Cu 2.50, Cu 2.51, Cu 2.56", "Cu 2.44, Cu 2.50, Cu 2.55"], "heights_over_the_clean_slab's_highest_atom_but_H_ang": [2.03, 2.03, 1.98, 2.03, 1.98], "largest_move_of_a_slab_atom_but_H_ang": 0.12, "bader_charge_e": -0.84, "atoms'_Hirshfeld_moments_muB": [0.0, 0.0, 0.0, 0.0, 0.0], "moment_of_the_cell_muB": 0.0, "work_function_eV": 4.6, "binding_within_the_cluster_lifted_off_and_frozen_eV": 8.11, "binding_of_that_frozen_cluster_to_the_slab_eV": 11.84, "distance_to_its_periodic_image_ang": 4.7, "atoms_from_its_middle_ang": ["Pd 1.91 0.46 0.02", "Pd 0.56 -1.88 0.02", "Pd -2.15 -1.87 -0.03", "Pd -0.86 0.50 0.02", "Pd 0.54 2.79 -0.03"], "nearest_slab_atoms_ang": ["Cu 0.46 4.14 -2.06", "Cu -3.35 -2.47 -2.06", "Cu 3.05 -0.30 -2.03", "Cu 1.78 -2.49 -2.03", "Cu -0.79 -2.51 -2.03", "Cu 1.78 1.93 -2.03", "Cu -0.81 1.94 -2.02", "Cu -2.09 -0.28 -2.02", "Cu 0.49 -0.29 -2.00", "Cu 2.97 4.10 -1.90", "Cu 4.26 1.90 -1.94", "Cu 0.48 -4.64 -1.94"]}, "heaped": {"shape": "three-dimensional", "raised_atoms": 1, "distances_between_neighbours_ang": [2.64, 2.64, 2.64, 2.64, 2.73, 2.74, 2.76, 2.76], "each_atom's_nearest_in_the_slab_ang": ["Cu 4.04", "Cu 2.47, Cu 2.48, Cu 2.53", "Cu 2.48, Cu 2.48, Cu 2.54", "Cu 2.48, Cu 2.48, Cu 2.53", "Cu 2.47, Cu 2.48, Cu 2.52"], "heights_over_the_clean_slab's_highest_atom_but_H_ang": [3.76, 1.97, 1.99, 1.99, 1.97], "largest_move_of_a_slab_atom_but_H_ang": 0.11, "bader_charge_e": -0.64, "atoms'_Hirshfeld_moments_muB": [0.0, 0.0, 0.0, 0.0, 0.0], "moment_of_the_cell_muB": 0.0, "work_function_eV": 4.51, "binding_within_the_cluster_lifted_off_and_frozen_eV": 9.56, "binding_of_that_frozen_cluster_to_the_slab_eV": 9.28, "distance_to_its_periodic_image_ang": 6.4, "atoms_from_its_middle_ang": ["Pd -0.01 0.00 1.43", "Pd -1.88 -0.50 -0.37", "Pd 1.88 0.49 -0.35", "Pd 0.51 -1.87 -0.35", "Pd -0.51 1.87 -0.37"], "nearest_slab_atoms_ang": ["Cu -0.63 3.33 -2.36", "Cu -3.20 -1.12 -2.36", "Cu -0.62 -1.11 -2.41", "Cu 0.65 1.09 -2.41", "Cu 3.22 1.10 -2.35", "Cu 0.65 -3.34 -2.35", "Cu -1.91 1.10 -2.32", "Cu 1.92 -1.11 -2.31", "Cu 1.88 3.25 -2.22", "Cu -1.87 -3.26 -2.22"]}}, "lone_adatom": {"binding_against_the_free_atom_eV": {"r²SCAN+rVV10": 3.55, "RPBE": 2.52, "PBEsol": 3.47}, "in_r²SCAN+rVV10": {"each_atom's_nearest_in_the_slab_ang": ["Cu 2.43, Cu 2.43, Cu 2.43"], "heights_over_the_clean_slab's_highest_atom_but_H_ang": [1.89], "largest_move_of_a_slab_atom_but_H_ang": 0.07, "bader_charge_e": -0.2, "atoms'_Hirshfeld_moments_muB": [0.0], "moment_of_the_cell_muB": 0.0, "work_function_eV": 4.66}}, "free_atom's_unpaired_electrons": {"r²SCAN+rVV10": 0.0, "RPBE": 0.0, "PBEsol": 0.0}, "bulk_metal_cohesive_energy_eV": {"r²SCAN+rVV10": 4.44, "RPBE": 3.09, "PBEsol": 4.44}, "clean_slab_in_r²SCAN+rVV10": {"work_function_eV": 4.93}, "other_runs": "Those of the lone adatom, the clean slab and the other references are in this pair's record of two atoms, and each smaller cluster's in its own.", "notes_on_the_results": {"doubts": ["With 4 Pd a learned potential gave a lower structure that came too near its periodic image, such as an endless chain, so a larger cell may hold a lower and longer shape."]}, "run_times": ["search for a cluster's structures on the learned potential PET-MAD-S v1.6.0 (69 atoms): 306 s on 8 vCPUs (Intel Xeon).", "search for a cluster's structures on the learned potential PET-OMat-S v1.0.0 (69 atoms): 192 s on 8 vCPUs (Intel Xeon).", "r²SCAN+rVV10 points of a first look at a cluster (first steps chosen on PET-MAD-S v1.6.0, corrected to them), in the DFT code, 5 runs (69 atoms): 67 to 111 s each on 8 vCPUs (AMD EPYC, Intel Xeon).", "r²SCAN+rVV10 points of a first look at a cluster (first steps chosen on PET-OMat-S v1.0.0, corrected to them), in the DFT code, 7 runs (69 atoms): 64 to 179 s each on 8 vCPUs (AMD EPYC, AMD EPYC 9755, Intel Xeon).", "r²SCAN+rVV10 points that relax a cluster, with the search for lower states (first steps chosen on PET-OMat-S v1.0.0, corrected to them), in the DFT code (69 atoms): 377 s on 16 vCPUs (AMD EPYC).", "r²SCAN+rVV10 points that relax a cluster, with the search for lower states (first steps chosen on PET-MAD-S v1.6.0, corrected to them), in the DFT code (69 atoms): 702 s on 16 vCPUs (Intel Xeon 6975P-C).", "RPBE points that relax a cluster, with the search for lower states (first steps chosen on PET-OMat-S v1.0.0, corrected to them), in the DFT code (69 atoms): 340 s on 16 vCPUs (AMD EPYC).", "PBEsol points that relax a cluster, with the search for lower states (first steps chosen on PET-OMat-S v1.0.0, corrected to them), in the DFT code (69 atoms): 404 s on 16 vCPUs (Intel Xeon).", "r²SCAN+rVV10 single points of a cluster lifted off its slab, with the search for lower states, in the DFT code, 2 runs (5 atoms): 131 to 133 s each on 8 vCPUs (AMD EPYC 9755, Intel Xeon).", "RPBE points that relax a cluster, with the search for lower states (first steps chosen on PET-MAD-S v1.6.0, corrected to them), in the DFT code (69 atoms): 357 s on 16 vCPUs (Intel Xeon).", "PBEsol points that relax a cluster, with the search for lower states (first steps chosen on PET-MAD-S v1.6.0, corrected to them), in the DFT code (69 atoms): 723 s on 16 vCPUs (Intel Xeon)."]}